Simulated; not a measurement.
{"formula": "BaPd4Pt", "space_group": "Cmmm", "property": "orbital make-up of the electronic states", "method": {"name": "r²SCAN, with Löwdin's projections of the states", "program": "our DFT code", "known_error": "In our tests on 61 crystals, our DFT code and VASP agreed within 0.05 eV on a centre and 1 point on a share nine times in ten, but another choice of orbitals often changes a share by 10 to 60% of itself, and typically moves a centre by 0.1 eV, or by 0.3 for an early metal's d and 0.7 for a metal's p."}, "notes": ["Our DFT code projects the states on free atoms' orbitals, made orthogonal by Löwdin's method, and our own script averages over energy, so counts and shares are approximate.", "A shell's centre is the mean energy of the middle 80% of its filled states, over all its element's atoms, and its marks are the means around their 10% and 90% points. Its count includes its share of the bonds, so a formally empty shell has one too.", "Energies are from the Fermi level, and states are counted down to −12 eV, or −17 for Ba 5p. A shell may have gaps between its marks, so its centre is a mean and needn't be a level. Weight in a distant band can pull a mark far out, and the centre too.", "Densities of states are of both spins, and are converged to about 5%, except beside narrow peaks and in dips. Those at the Fermi level are averaged over about 0.1 eV, so beside a steep edge they take in its tail.", "The rest of the states lies in shells that aren't named, such as most elements' outer s, or in no orbital, as between the atoms. Most metals' empty p shells aren't projected on, so their neighbours' counts and shares take in part of that weight.", "The empty d shell of Ba is projected on for the shares, and not for the counts.", "The d shell of Ba is wide enough to take in part of the neighbours' states, so its weight at the Fermi level can be too high.", "These states are calculated without spin–orbit coupling, which would split Ba 5p and Pt 5d."], "values": {"filled_shells": {"Ba 5p": {"electrons_per_atom": 6.0, "centre_eV": -12.68, "lower_mark_eV": -12.8, "upper_mark_eV": -11.3}, "Pd 4d": {"electrons_per_atom": 9.4, "centre_eV": -2.42, "lower_mark_eV": -4.2, "upper_mark_eV": -0.8}, "Pt 5d": {"electrons_per_atom": 9.1, "centre_eV": -2.72, "lower_mark_eV": -4.6, "upper_mark_eV": -0.8}}, "states_at_the_fermi_level_per_eV_per_atom": 0.84, "mean_states_per_eV_per_atom_in_ranges_from_the_fermi_level": {"−1.5 to 0 eV": 1.64, "−0.3 to 0 eV": 0.83, "0 to 0.3 eV": 0.78, "0 to 1.5 eV": 0.38}, "shares_at_the_fermi_level_percent": {"Pd 4d": 66, "Pt 5d": 18, "Ba 5d": 4, "the rest": 12}, "states_at_the_fermi_level_per_eV_per_atom_of_its_element": {"Ba 5d": 0.19, "Pd 4d": 0.83, "Pt 5d": 0.93}}, "structure": {"cell": {"a": 5.573, "b": 9.49, "c": 4.374}, "sites": [["Ba", "2a", 0, 0, 0], ["Pd", "4f", 0.25, 0.25, 0.5], ["Pd", "4i", 0, 0.3363, 0], ["Pt", "2c", 0.5, 0, 0.5]], "relaxed_in": "r²SCAN", "starting_structure": "a guess, made by putting other elements into another crystal's structure, and relaxing or resizing it with learned potentials"}, "ground_state": {"method": "r²SCAN", "program": "our DFT code", "energy_above_hull_meV_per_atom": 0, "magnetic_order": "none"}, "notes_on_the_results": {"notes": ["Within 1.5 eV of the Fermi level the density of states, per eV and atom and averaged over about 0.1 eV, is highest (3.06) at −1.35 eV. It stays above half of that from −2.43 to −0.83 eV, which reaches beyond those 1.5 eV. Within 1.5 eV of the Fermi level it is lowest (0.21) at +0.80 eV."]}, "run_times": {"this_property": ["Our DFT code, r²SCAN single point with density of states, 2 runs (6 atoms, 8×8×8 k-mesh, 2,940-point k-mesh for the density of states): 21 s each on 16 vCPUs (AMD EPYC).", "Of these, the runs added for the analysis of the shells (methods run: r²SCAN) used 5.6 vCPU-minutes.", "Of these, the runs added for the analysis of the Fermi level (methods run: r²SCAN) used 5.6 vCPU-minutes.", "A calculation may also rest on runs that weren't added for it."]}}